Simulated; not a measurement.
{"series": "Sc at the grain boundaries of Rh (fcc)", "what_changes": "the boundary", "about": "These values are gathered from the members' own records, and the series may have further members that aren't given here. A pair of members is compared in the methods that have both. The methods disagree on it if two put it in opposite orders, each by more than any stated margin, and it's otherwise too close to tell if one is within that margin. Signs are counted likewise. A percentage is null where the mean size is within the margin. Agreement between methods doesn't show that they're right.", "quantities": [{"quantity": "segregation energy, in eV: the guest's lowest form at the boundary less its lowest in the bulk, so negative where it's bound", "methods_and_checks": ["r²SCAN relaxations, from a learned potential's search, with the other methods as single points on those structures, scaled to their own lattices. They're at 0 K, with one guest in a small periodic cell. In our tests on 14 cases in metals, twice the area moved the lowest segregation energy by 0.04 eV on average (6% of the mean size, and at most 0.20 eV), and the change in the work of separation by 0.05 eV on average (5% of the mean size, and at most 0.39 eV). Harder searches on other potentials found a form over 0.05 eV lower, in the bulk or at the boundary, in none of 40 random cases, and on the faces in 1 of 40. This sort missed its lab check, of segregation energies in metals. Differences between guests' enthalpies in one metal were off by 0.43 eV, or 139% of their measured size. The median of three of our higher-energy boundaries stood for a polycrystal. Ours is the lowest site's energy at 0 K, while a measurement is made hot, and averages over many sites."], "members": [{"member": "Σ11 (113)[1-10] symmetric tilt boundary", "r²SCAN": -0.24, "PBEsol": -0.27, "RPBE": -0.24}, {"member": "Σ5 (210)[001] symmetric tilt boundary", "r²SCAN": -0.55, "PBEsol": -0.63, "RPBE": -0.56}], "agreement": {"margin": 0.05, "all methods": {"on_each_member's_sign": {"agree": 2, "disagree": 0}, "on_each_pair's_order": {"agree": 1, "disagree": 0}}, "PBEsol against r²SCAN": {"on_each_member's_sign": {"agree": 2, "disagree": 0}, "on_each_pair's_order": {"agree": 1, "disagree": 0}, "mean_difference": -0.055, "mean_absolute_difference_as_percent_of_the_mean_size": 13.9, "mean_absolute_difference_in_changes_between_members_as_percent_of_their_mean_size": 16.1}, "RPBE against r²SCAN": {"on_each_member's_sign": {"agree": 2, "disagree": 0}, "on_each_pair's_order": {"agree": 1, "disagree": 0}, "mean_difference": -0.005, "mean_absolute_difference_as_percent_of_the_mean_size": 1.3, "mean_absolute_difference_in_changes_between_members_as_percent_of_their_mean_size": 3.2}}}, {"quantity": "change in the ideal work of separation, in eV for each guest, when the boundary is parted into two free faces, with the guest in its lowest form on or just under either face", "methods_and_checks": ["r²SCAN relaxations, from a learned potential's search, with the other methods as single points on those structures, scaled to their own lattices. They're at 0 K, with one guest in a small periodic cell. In our tests on 14 cases in metals, twice the area moved the lowest segregation energy by 0.04 eV on average (6% of the mean size, and at most 0.20 eV), and the change in the work of separation by 0.05 eV on average (5% of the mean size, and at most 0.39 eV). Harder searches on other potentials found a form over 0.05 eV lower, in the bulk or at the boundary, in none of 40 random cases, and on the faces in 1 of 40. This sort passed its lab check, of the sign of a guest's effect on cohesion in metals. Most of those measurements are loose, and the size of the change is unchecked."], "members": [{"member": "Σ11 (113)[1-10] symmetric tilt boundary", "r²SCAN": -0.32, "PBEsol": -0.52, "RPBE": -0.2}, {"member": "Σ5 (210)[001] symmetric tilt boundary", "note": "In r²SCAN, on the faces, the cell without the guest is magnetic, which may be an artefact.", "r²SCAN": -0.31, "PBEsol": -0.48, "RPBE": -0.13}], "agreement": {"margin": 0.05, "all methods": {"on_each_member's_sign": {"agree": 2, "disagree": 0}, "on_each_pair's_order": {"agree": 0, "disagree": 0, "too_close_to_tell": 1}}, "PBEsol against r²SCAN": {"on_each_member's_sign": {"agree": 2, "disagree": 0}, "on_each_pair's_order": {"agree": 0, "disagree": 0, "too_close_to_tell": 1}, "mean_difference": -0.185, "mean_absolute_difference_as_percent_of_the_mean_size": 58.7, "mean_absolute_difference_in_changes_between_members_as_percent_of_their_mean_size": null}, "RPBE against r²SCAN": {"on_each_member's_sign": {"agree": 2, "disagree": 0}, "on_each_pair's_order": {"agree": 0, "disagree": 0, "too_close_to_tell": 1}, "mean_difference": 0.15, "mean_absolute_difference_as_percent_of_the_mean_size": 47.6, "mean_absolute_difference_in_changes_between_members_as_percent_of_their_mean_size": null}}}]}